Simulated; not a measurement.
{"series": "Adsorption of the compounds MCl5 on Si(100)-(2×1), with one H on each dimer atom", "what_changes": "the central atom M", "about": "These values are gathered from the members' own records, and the series may have further members that aren't given here. A pair of members is compared in the methods that have both. The methods disagree on it if two put it in opposite orders, each by more than any stated margin, and it's otherwise too close to tell if one is within that margin. Signs are counted likewise. A percentage is null where the mean size is within the margin. Agreement between methods doesn't show that they're right.", "quantities": [{"quantity": "adsorption energy, in eV", "methods_and_checks": ["Plane-wave PAW DFT, with one adsorbate in a periodic slab's cell. A learned potential proposed the poses, r²SCAN+rVV10 relaxed the best, and the other functionals took its lowest structure, which they relaxed again on metals and left as it was elsewhere, so another form may be lower in them. Each value is for the lowest structure found in which the adsorbate stays whole, counted from the clean slab and the free adsorbate, and is negative for binding. A member that reacted in every start, or in effect in its lowest structure, is missing. Reactions weren't searched for and no barrier was calculated, so a member with no remark on a lower product may be only metastable too. Members can also differ in their cell, as each one's coverage shows, and unlike surfaces in their slab's thickness and in how fully they're ended."], "members": [{"member": "NbCl5", "note": "0.8 per nm²; Nb bonded to the surface's H at 2.03 Å; its class is unchecked against measurements", "r²SCAN+rVV10": -0.73, "rev-vdW-DF2": -0.7, "RPBE-D3": -0.67, "HSE06-D3": -0.96, "ωB97M-V": -0.84}, {"member": "MoCl5", "note": "0.8 per nm²; Mo bonded to the surface's H at 1.96 Å; its class is unchecked against measurements; its own record has a doubt", "r²SCAN+rVV10": -0.74, "rev-vdW-DF2": -0.72, "RPBE-D3": -0.73, "HSE06-D3": -1.0}, {"member": "TaCl5", "note": "0.8 per nm²; Ta bonded to the surface's H at 2.02 Å; its class is unchecked against measurements", "r²SCAN+rVV10": -0.75, "rev-vdW-DF2": -0.71, "RPBE-D3": -0.71, "HSE06-D3": -1.0, "ωB97M-V": -0.86}, {"member": "WCl5", "note": "0.8 per nm²; W bonded to the surface's H at 1.92 Å; its class is unchecked against measurements", "r²SCAN+rVV10": -0.77, "rev-vdW-DF2": -0.74, "RPBE-D3": -0.77, "HSE06-D3": -1.06, "ωB97M-V": -0.86}], "agreement": {"margin": 0.05, "all methods": {"on_each_member's_sign": {"agree": 4, "disagree": 0}, "on_each_pair's_order": {"agree": 0, "disagree": 0, "too_close_to_tell": 6}}, "rev-vdW-DF2 against r²SCAN+rVV10": {"on_each_member's_sign": {"agree": 4, "disagree": 0}, "on_each_pair's_order": {"agree": 0, "disagree": 0, "too_close_to_tell": 6}, "mean_difference": 0.03, "mean_absolute_difference_as_percent_of_the_mean_size": 4.0, "mean_absolute_difference_in_changes_between_members_as_percent_of_their_mean_size": null}, "RPBE-D3 against r²SCAN+rVV10": {"on_each_member's_sign": {"agree": 4, "disagree": 0}, "on_each_pair's_order": {"agree": 0, "disagree": 0, "too_close_to_tell": 6}, "mean_difference": 0.0275, "mean_absolute_difference_as_percent_of_the_mean_size": 3.7, "mean_absolute_difference_in_changes_between_members_as_percent_of_their_mean_size": null}, "HSE06-D3 against r²SCAN+rVV10": {"on_each_member's_sign": {"agree": 4, "disagree": 0}, "on_each_pair's_order": {"agree": 0, "disagree": 0, "too_close_to_tell": 6}, "mean_difference": -0.258, "mean_absolute_difference_as_percent_of_the_mean_size": 34.4, "mean_absolute_difference_in_changes_between_members_as_percent_of_their_mean_size": null}, "ωB97M-V against r²SCAN+rVV10": {"on_each_member's_sign": {"agree": 3, "disagree": 0}, "on_each_pair's_order": {"agree": 0, "disagree": 0, "too_close_to_tell": 3}, "mean_difference": -0.103, "mean_absolute_difference_as_percent_of_the_mean_size": 13.8, "mean_absolute_difference_in_changes_between_members_as_percent_of_their_mean_size": null}}}]}